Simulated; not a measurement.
{"material": "F-43m GaN(110) on Fm-3m Mg₂Ge(110)", "family": "junctions of semiconductors and insulators", "design": {"substrate": "Mg2Ge", "film": "GaN F-43m", "fit": 1}, "method": "One abrupt interface between two stoichiometric slabs in vacuum, at 0 K, with the film strained to the substrate. Indices are on the axes of each space group's standard setting. Each crystal was relaxed beforehand in r²SCAN+rVV10 in VASP. The learned potential PET-MAD ranked its faces and endings, and with D3 chose the arrangement, and but for magnetic metals and some other magnets set the film's thinning and inner displacements and each slab's far face, which DFT holds as they are. r²SCAN+rVV10 in our DFT code (PAW, 480 eV, dipole correction) relaxed up to 6 Å on each side of the interface, and the same atoms of each slab alone, for up to three pairs of endings. The values are those of the pair with the highest work of separation less the cost of its two cuts, which is the potential's less what the bare slabs gain in DFT. Band edges are those of the unstrained bulk crystals in HSE06, plus any spin–orbit shift from r²SCAN in VASP, lined up by the atoms' potentials in each slab's middle, and followed to the interface along any field there.", "check_against_measurements": {"summary": "The valence offsets were compared with published measurements on 103 pairs, whatever face was measured, and the conduction offsets on 40, many of them derived from measured gaps. They were 0.91 and 0.93 eV off (root mean square). Half of the valence offsets were within 0.38 eV, but 19 missed by over 1 eV, and the worst by 3.9 eV. Sorted afterwards, those with a face that is said to be made neutral by a partly filled plane, or with a warning of a field, did no better than predicting no change, and those with a gap of over 6 eV were about 1.2 eV off. The work and the dipole are unchecked. About a fifth of the library was added after this comparison: most of its magnets, ordered alloys and semimetals, every crystal of over 24 atoms, and those with Pr, Nd or a noble gas.", "properties": {"valence offset": {"bar": "missed, with a mean error in a change of 0.92 eV, against a bar of 0.35 and 1.76 for predicting no change", "least_change_taken_as_resolved": "0.95 eV"}, "conduction offset": {"bar": "missed, with a mean error in a change of 0.70 eV, against a bar of 0.35 and 1.42 for predicting no change", "least_change_taken_as_resolved": "0.95 eV"}}}, "known_limit": "Our DFT code often warns that a k-mesh, which is shifted off Γ, lacks the crystal's symmetry. For 107 bulk crystals with that warning, the HSE06 gaps were within 0.1 eV of VASP's. Its effect on the slabs is untested.", "warnings": ["Nothing tests how far the two crystals would react in time, or whether this interface could be grown. Other faces, endings or oxygen contents can give very different values."], "substrate": {"formula": "Mg2Ge", "space_group": "Fm-3m", "lattice_lengths_A": [6.343, 6.343, 6.343], "face": "(110)", "cells_in_the_ending": 1, "outer_planes_before_relaxing": "Mg₂Ge, Mg₂Ge at 2.2 Å", "on_the_relaxed_bare_face": "each element's outermost atom lies at a depth of 0.0 Å for Ge and 0.1 Å for Mg", "hse06_gap_eV": 0.42, "r2scan_rvv10_gap_without_spin_orbit_coupling_eV": 0.39, "spin_orbit_coupling_included": true, "bare_ionisation_energy_eV": 4.12, "bare_electron_affinity_eV": 3.7}, "film": {"formula": "GaN", "space_group": "F-43m", "lattice_lengths_A": [4.497, 4.497, 4.497], "face": "(110)", "cells_in_the_ending": 1, "outer_planes_before_relaxing": "GaN, GaN at 1.6 Å", "on_the_relaxed_bare_face": "each element's outermost atom lies at a depth of 0.0 Å for N and 0.2 Å for Ga", "note": "The lattice lengths are the unstrained crystal's, and the bare levels the strained film's.", "hse06_gap_eV": 3.0, "r2scan_rvv10_gap_without_spin_orbit_coupling_eV": 2.14, "spin_orbit_coupling_included": true, "bare_ionisation_energy_eV": 6.66, "bare_electron_affinity_eV": 3.66}, "fit": "2 cells of GaN(110) on 1 of Mg₂Ge(110), with [001] along [1-10], in 28.4 Å² and 78 atoms; the film is strained by −0.3% and −0.3% in the plane and +0.3% along its normal", "values": {"valence_offset_eV": -2.56, "conduction_offset_eV": 0.02, "work_of_separation_J_per_m2": 2.18, "shortest_distance_across_A": 2.09, "interface_dipole_eV": -0.02, "alignment": "between types I and II, as the two conduction edges are nearly level"}, "standard_errors": {}, "definitions": {"valence_offset_eV": "The film's valence edge less the substrate's.", "conduction_offset_eV": "The film's conduction edge less the substrate's.", "work_of_separation_J_per_m2": "The energy to part the interface into two relaxed slabs, with the film still strained.", "shortest_distance_across_A": "The shortest distance between an atom of the substrate and one of the film.", "interface_dipole_eV": "How far joining raises the film's levels against the substrate's, from where a common vacuum level puts them."}, "search": ["the learned potential PET-MAD, with D3's dispersion, relaxed 32 placings, and has a work of separation of 2.26 J/m² for this one", "Mg₂Ge ends, before relaxing and in one cell of its face, in Mg₂Ge, Mg₂Ge at 2.2 Å", "GaN ends, before relaxing and in one cell of its face, in GaN, GaN at 1.6 Å"], "other_endings": [], "bonding": "shortest distance across 2.09 Å (N–Mg, the film's atom first); contacts within 1.17 times their covalent radii and 0.7 Å of both atoms' shortest: N–Mg 7.0 per nm² at 2.09 Å, Ga–Ge 3.5 per nm² at 2.41 Å", "structure": {"cell_A": [[4.485, 0.0, 0.0], [0.0, 6.342, 0.0], [0.0, 0.0, 53.76]], "symbols": "Mg Mg Ge Mg Mg Ge Mg Mg Ge Mg Mg Ge Mg Mg Ge Mg Mg Ge Mg Mg Ge Mg Mg Ge Mg Mg Ge Mg Mg Ge Ga N Ga N Ga N Ga N Ga N Ga N Ga N Ga N Ga N Ga N Ga N Ga N Ga N Ga N Ga N Ga N Ga N Ga N Ga N Ga N Ga N Ga N Ga N Ga N", "substrate_atoms": 30, "positions_from_the_learned_potential_A": [[0.0, 4.63, 7.08], [0.0, 1.71, 7.08], [2.24, 3.17, 6.99], [2.24, 1.61, 9.23], [2.24, 4.73, 9.23], [0.0, 0.0, 9.2], [0.0, 4.76, 11.5], [0.0, 1.59, 11.5], [2.24, 3.17, 11.5], [2.24, 1.59, 13.74], [2.24, 4.76, 13.74], [0.0, 0.0, 13.74], [0.0, 4.76, 15.99], [0.0, 1.59, 15.99], [2.24, 3.17, 15.99], [2.24, 1.59, 18.23], [2.24, 4.76, 18.23], [0.0, 0.0, 18.23], [0.0, 4.76, 20.47], [0.0, 1.59, 20.47], [2.24, 3.17, 20.47], [2.24, 1.58, 22.73], [2.24, 4.76, 22.72], [4.48, 6.34, 22.67], [0.01, 4.72, 24.91], [0.01, 1.63, 24.9], [2.24, 3.17, 24.98], [2.28, 1.51, 27.22], [2.28, 4.84, 27.23], [4.44, 0.0, 26.91], [3.16, 4.77, 46.54], [4.06, 0.01, 46.77], [0.72, 3.19, 45.21], [1.82, 4.77, 45.17], [2.95, 4.77, 43.56], [4.08, 3.19, 43.58], [0.7, 3.19, 41.99], [1.83, 4.77, 41.99], [2.95, 4.77, 40.39], [4.07, 3.19, 40.39], [0.7, 0.02, 38.8], [1.83, 4.77, 38.8], [2.95, 4.77, 37.21], [4.07, 0.02, 37.21], [0.7, 3.19, 35.61], [1.83, 4.77, 35.61], [2.95, 4.78, 34.03], [4.06, 3.19, 34.03], [0.72, 3.19, 32.49], [1.83, 4.77, 32.42], [2.96, 4.8, 30.83], [4.04, 3.19, 30.88], [0.89, 3.19, 29.56], [1.83, 4.75, 29.25], [3.16, 1.6, 46.54], [4.06, 3.19, 46.77], [0.72, 0.02, 45.21], [1.82, 1.6, 45.17], [2.95, 1.6, 43.56], [4.08, 0.02, 43.58], [0.7, 0.02, 41.99], [1.83, 1.6, 41.99], [2.95, 1.6, 40.39], [4.07, 0.02, 40.39], [0.7, 3.19, 38.8], [1.83, 1.6, 38.8], [2.95, 1.6, 37.21], [4.07, 3.19, 37.21], [0.7, 0.02, 35.61], [1.83, 1.6, 35.61], [2.95, 1.6, 34.03], [4.07, 0.02, 34.01], [0.71, 0.02, 32.44], [1.83, 1.6, 32.42], [2.96, 1.58, 30.83], [4.08, 0.02, 30.83], [0.7, 0.01, 29.23], [1.83, 1.62, 29.25]], "relaxed_positions_A": [[0.0, 4.63, 7.08], [0.0, 1.71, 7.08], [2.24, 3.17, 6.99], [2.24, 1.61, 9.23], [2.24, 4.73, 9.23], [0.0, 0.0, 9.2], [0.0, 4.76, 11.5], [0.0, 1.59, 11.5], [2.24, 3.17, 11.5], [2.24, 1.59, 13.74], [2.24, 4.76, 13.74], [0.0, 0.0, 13.74], [0.0, 4.76, 15.99], [0.0, 1.59, 15.99], [2.24, 3.17, 15.99], [2.24, 1.59, 18.23], [2.24, 4.76, 18.23], [0.0, 0.0, 18.23], [0.0, 4.76, 20.47], [0.0, 1.59, 20.47], [2.24, 3.17, 20.47], [2.24, 1.58, 22.72], [2.24, 4.77, 22.72], [4.48, 6.34, 22.69], [0.01, 4.72, 24.91], [0.01, 1.63, 24.91], [2.24, 3.18, 25.0], [2.26, 1.52, 27.22], [2.26, 4.84, 27.22], [4.42, 0.01, 26.95], [3.18, 4.77, 46.56], [4.07, 0.01, 46.79], [0.73, 3.18, 45.23], [1.83, 4.77, 45.19], [2.97, 4.77, 43.58], [4.09, 3.18, 43.6], [0.72, 3.18, 42.01], [1.84, 4.77, 42.01], [2.96, 4.77, 40.41], [4.08, 3.18, 40.41], [0.72, 0.01, 38.82], [1.84, 4.77, 38.82], [2.96, 4.77, 37.23], [4.08, 0.01, 37.23], [0.72, 3.18, 35.63], [1.84, 4.77, 35.63], [2.96, 4.78, 34.04], [4.07, 3.18, 34.05], [0.72, 3.18, 32.5], [1.84, 4.77, 32.45], [2.96, 4.79, 30.84], [4.05, 3.18, 30.9], [0.88, 3.18, 29.56], [1.83, 4.75, 29.27], [3.18, 1.6, 46.56], [4.07, 3.18, 46.79], [0.73, 0.01, 45.23], [1.83, 1.6, 45.19], [2.97, 1.6, 43.58], [4.09, 0.01, 43.6], [0.72, 0.01, 42.01], [1.84, 1.6, 42.01], [2.96, 1.6, 40.41], [4.08, 0.01, 40.41], [0.72, 3.18, 38.82], [1.84, 1.6, 38.82], [2.96, 1.6, 37.23], [4.08, 3.18, 37.23], [0.72, 0.01, 35.63], [1.84, 1.6, 35.63], [2.96, 1.59, 34.04], [4.09, 0.01, 34.04], [0.72, 0.01, 32.44], [1.84, 1.6, 32.45], [2.96, 1.58, 30.83], [4.08, 0.01, 30.85], [0.7, 0.01, 29.23], [1.83, 1.62, 29.27]], "largest_force_eV_per_A": 0.075}, "run_times": ["structure search with the learned potential PET-MAD and D3 (78 atoms): 157 s on 16 vCPUs (Intel Xeon).", "r²SCAN+rVV10 potentials and edges of a bulk crystal in our DFT code, 2 runs (2 to 3 atoms): 4 to 6 s each on 16 vCPUs (AMD EPYC).", "HSE06 band edges of a bulk crystal in our DFT code, 2 runs (2 to 3 atoms): 4 to 9 s each on 16 vCPUs (AMD EPYC).", "r²SCAN+rVV10 relaxation of a slab in our DFT code, 3 runs (30 to 78 atoms): 59 to 433 s each on 16 vCPUs (AMD EPYC, Intel Xeon).", "r²SCAN+rVV10 single point of a slab in our DFT code, 3 runs (30 to 78 atoms): 26 to 191 s each on 16 vCPUs (AMD EPYC, Intel Xeon)."]}